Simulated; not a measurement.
{"reaction": "HfI4 + HOSiH2OSiH2OH → Hf(OSiH2OSiH2OH)I3 + HI", "site": "HOSiH2OSiH2OH stands for a pair of neighbouring silanols. The surface is silica.", "what": "Exchange. It breaks Hf–I and H–O, and makes Hf–O and H–I.", "about": "In area-selective deposition, unwanted growth often starts at a few sites or flaws of the surface that should stay bare. This is one first reaction at such a site, of a precursor, a fragment of one, an inhibitor, a co-reactant or a by-product. The second reactant is a small molecule that stands for one site of a surface, and its other groups only cap the bonds that would go on into the solid. It's free in the gas, so it lacks the solid's stiffness, crowding and neighbouring sites, and a cap that bends round and binds can set a value or a trend. Each molecule is taken as a monomer, though some dimerise, as many of Al's do. The entropies and rates are those of two free molecules, so they don't give a chance of sticking to a surface. The reaction was listed by rule, so the same pair may react faster in another way, and its molecules may never have been made. A complex may be held by a cap, and needn't be the lowest. Formulas show which atoms were joined at the start, and no multiple bonds.", "method": {"program": "PySCF 2.15.1, in Gaussian basis sets with density fitting. Elements beyond Kr have scalar-relativistic core potentials, and lighter ones no relativity.", "search": "The learned potential OrbMol-v2 searched each molecule's shapes, conformers and spins. It sought the path from random guesses with the bonds half made, and by drawing the free molecules together, and followed each saddle down on both sides. Isomers of one complex are taken to interconvert freely.", "structures": "The lowest few forms of each molecule and the lowest path's saddles were relaxed in ωB97X-D3(BJ), in def2-TZVP with def2-SVP on C and H. So were that path's intermediates, and the reactants' complex and the deepest one where the potential binds them by over 34 kJ/mol, in one whole spin. That functional also gave the harmonic vibrations (by finite differences), the dipoles, the Mayer bond orders and the Hirshfeld charges, whose free atoms are spherical, spin-restricted Hartree–Fock ones.", "energies": "Single points on those structures in def2-TZVPD, with no counterpoise correction. ωB97M-V is the main method, and each molecule has the spin that is lowest in it. Open shells are unrestricted, and so is a singlet saddle, pair's complex or molecule with a partly filled d shell, where ωB97X-D3(BJ) finds that lower. Those states were tested for stability only in that functional, from which the others start. The d⁰ molecules of Cr, Ru and Os were tested too, unless a doubt says otherwise, but are taken as open shells only where all four functionals prefer that by 8 kJ/mol or more, since exact exchange favours it. Other singlet molecules are restricted and untested. r²SCAN has no exact exchange, and usually puts barriers too low. Spin–orbit coupling is left out, but for the levels of free O, OH and halogen atoms, which are from separate first-order PBE0 runs in our DFT code.", "thermal_terms": "Ideal gases at 1 bar, of rigid rotors with unscaled harmonic vibrations, each in one conformer. The entropy of modes under about 100 cm⁻¹ is damped by Grimme's formula. All the methods share these terms.", "rates": "Transition-state theory from the free reactants over each saddle, with Eckart's tunnelling. That is in series with their meeting, as hard spheres 5 Å across, and with the products' parting, by detailed balance with such a meeting (or for a single product, with its falling apart at kT/h). They're forward rates, in the limit of high pressure, with any complex in a steady state. An error of 10 kJ/mol changes one eightfold at 300 °C. The shared entropies' error can be tenfold too, and isn't in the spread."}, "known_errors": ["Against measurements on small molecules, ωB97M-V missed three of our five marks. Its reaction enthalpies are off by 7 kJ/mol on average (8%) in 27 cases with no transition metal, which passed, and by 20 (24%) in 14 with one, which missed. Its 16 rates of abstraction are off threefold on average, which passed. Its 12 other rates are off twentyfold, and their changes between like cases by 106%, which missed. The worst are its only two of transition metals: Ti(NMe2)4 with NH3 is ten million times too slow, for no known reason, and Fe(CO)4 with H2, which changes spin, 20,000 times too fast. Its 20 activation energies are off by 7 kJ/mol (42%), which missed. In that order CCSD(T), which lacks that Ti case, is off by 6%, 16%, elevenfold, eightfold and 21%. Four more cases have no calculated rate. Nearly all the rates are of silanes and germanes, and none is of Mo, W, Ru, Rh or Ir, nor of an exchange between centres, a silylation, an addition to an oxo or a transfer of O.", "In 47 random cases with a rate, most of them small, a separate search from other random starts gave one over ten times higher in 1 (2%), by 300,000 times, and over ten times lower in 2.", "DFT refines only the potential's lowest saddle for a stage, unless that fails. ", "No site's model was checked against a measurement on a surface. So a small difference between two sites may be chance."], "molecules": {"HfI4": {"spin": "singlet", "reacting_bonds": ["Hf–I 2.64 Å, order 1.26"], "charges_e": ["Hf +0.39"], "dipole_D": 0.0, "symmetry_number": 12}, "HOSiH2OSiH2OH": {"spin": "singlet", "reacting_bonds": ["H–O 0.97 Å, order 0.93"], "dipole_D": 2.44, "symmetry_number": 1}, "Hf(OSiH2OSiH2OH)I3": {"spin": "singlet", "reacting_bonds": ["Hf–O 1.92 Å, order 1.08"], "charges_e": ["Hf +0.54"], "dipole_D": 4.8, "symmetry_number": 1}, "HI": {"spin": "singlet", "reacting_bonds": ["H–I 1.61 Å, order 0.99"], "dipole_D": 0.51, "symmetry_number": 1}}, "reaction_enthalpy_at_298_K_kJ_mol": {"ωB97M-V": -77.2, "PW6B95-D3(BJ)": -65.0, "PBE0-D3(BJ)": -58.2, "r²SCAN-D4": -62.2, "range": "19.0 kJ/mol, 29% of their mean size", "signs": "agree"}, "of_which_zero_point_kJ_mol": -10.1, "reaction_entropy_at_298_K_J_mol_K": -36.9, "ωB97M-V_reaction_free_energy_at_1_bar_kJ_mol": {"100 °C": -63.7, "200 °C": -60.5, "300 °C": -57.5, "400 °C": -54.7}, "paths": [{"whole_spin": "singlet", "tries": 224, "path": "The lowest found. A lower one may exist.", "stages": [{"imaginary_mode_cm-1": "626i", "enthalpy_over_the_free_reactants_at_298_K_kJ_mol": {"ωB97M-V": -63.3, "PW6B95-D3(BJ)": -62.2, "PBE0-D3(BJ)": -57.0, "r²SCAN-D4": -55.5, "range": "7.8 kJ/mol, 13% of their mean size", "signs": "agree"}, "of_which_zero_point_kJ_mol": -9.4, "entropy_at_298_K_J_mol_K": -204.7, "parting": ["Hf–I 3.04 Å, order 0.51", "H–O 1.49 Å, order 0.16"], "forming": ["Hf–O 2.05 Å, order 0.76", "H–I 1.72 Å, order 0.74"], "other_bonds_between_the_two": ["Hf–O 2.31 Å, order 0.37"], "charge_on_the_first_reactants_atoms_e": -0.03, "structure_Å": "Hf 0.00 0.00 0.00; I 0.60 1.49 2.23; I 2.33 -0.01 -1.34; I -2.94 0.36 0.69; I 0.05 -2.43 1.10; O -1.13 -0.40 -1.66; H -2.36 -0.13 -0.86; Si -0.98 -0.03 -3.25; H 0.05 -0.88 -3.88; H -2.30 -0.18 -3.90; O -0.53 1.55 -3.36; Si -0.07 2.74 -2.37; H -0.94 3.92 -2.52; H 1.35 3.09 -2.54; O -0.32 2.15 -0.81; H -0.14 2.74 -0.05"}], "lowest_complexes_found": [{"what": "the reactants' complex", "enthalpy_over_the_free_reactants_at_298_K_kJ_mol": {"ωB97M-V": -120.9, "PW6B95-D3(BJ)": -119.7, "PBE0-D3(BJ)": -109.3, "r²SCAN-D4": -98.1, "range": "22.8 kJ/mol, 20% of their mean size", "signs": "agree"}, "entropy_at_298_K_J_mol_K": -206.3, "parting": ["Hf–I 2.80 Å, order 0.91", "H–O 0.97 Å, order 0.88"], "forming": ["Hf–O 2.32 Å, order 0.36", "H–I 2.72 Å, order 0.04"], "other_bonds_between_the_two": ["Hf–O 2.32 Å, order 0.36"], "charge_on_the_first_reactants_atoms_e": -0.26}]}], "rates": {"°C": [100, 200, 300, 400], "log10_rate_constant_cm3_per_molecule_and_s": {"ωB97M-V": [-9.7, -10.1, -11.0, -11.7], "PW6B95-D3(BJ)": [-9.7, -10.2, -11.1, -11.8], "PBE0-D3(BJ)": [-9.8, -10.7, -11.6, -12.2], "r²SCAN-D4": [-9.8, -10.8, -11.7, -12.3], "range": [0.1, 0.7, 0.7, 0.6]}, "ωB97M-V_log10_chance_per_collision": [0.0, -0.5, -1.5, -2.2], "ωB97M-V_limited_at_300_°C_by": "a saddle", "ωB97M-V_tunnelling_factor_at_the_highest_saddle": [1.0, 1.0, 1.0, 1.0]}, "doubts": ["Some of these results are doubtful; see the notes after them."], "notes_on_the_results": {"doubts": ["In the product the new group has bent back and binds the metal again (Hf–O 2.33 Å, order 0.32), which lowers its enthalpy and entropy. A surface may not allow that, unless it's by a neighbouring group of the site itself.", "The proton passes straight from the first OH. ", "The highest saddle is also held by another of the model's groups (Hf–O 2.31 Å, order 0.37). Unless that is a neighbouring group of the site itself, a surface may not offer it, so the saddle may lie too low.", "Its highest saddle lies below the free reactants in electronic energy, where transition-state theory overstates the rate. No barrier was sought on the way into the complex before it."]}, "run_times": ["search over shapes, conformers and spins, with the learned potential OrbMol-v2, 4 runs (2 to 14 atoms): 7 to 53 s each on 4 vCPUs (AMD EPYC, Intel Xeon).", "ωB97X-D3(BJ) relaxations and vibrations, and single points in four functionals, in PySCF, 2 runs (5 to 11 atoms): 267 to 308 s each on 8 vCPUs (AMD EPYC).", "ωB97X-D3(BJ) relaxations and vibrations, and single points in four functionals, in PySCF (14 atoms): 1,709 s on 16 vCPUs (AMD EPYC).", "ωB97X-D3(BJ) relaxations and vibrations, and single points in four functionals, in PySCF (2 atoms): 11 s on 4 vCPUs (AMD EPYC).", "search for a reaction's path, with the learned potential OrbMol-v2, 2 runs (16 atoms): 320 to 552 s each on 16 vCPUs (AMD EPYC).", "ωB97X-D3(BJ) saddle search and vibrations, and single points in four functionals, in PySCF (16 atoms): 1,450 s on 32 vCPUs (AMD EPYC).", "ωB97X-D3(BJ) relaxation of a complex, its vibrations, and single points in four functionals, in PySCF (16 atoms): 2,635 s on 32 vCPUs (AMD EPYC)."]}